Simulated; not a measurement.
{"property": "nucleation of a metal on a surface: a small cluster, flat against heaped", "metal": "Bi", "atoms": 5, "substrate": "bare TaC(100)", "series": ["Bi clusters on bare TaC(100), by the number of atoms", "Clusters of 5 atoms on bare TaC(100), by the metal", "Clusters of 5 Bi atoms, by the substrate"], "slab": "The slab was cut from the bulk crystal, with 4 atomic layers. The lowest 2 are held at the bulk's places. Its cell has 104 atoms. ", "method": "Plane-wave PAW DFT, with a dipole correction, a 3×3 k-mesh and 0.15 eV of Gaussian smearing, from which the energies are extrapolated to none. r²SCAN+rVV10 (cutoff 450 eV) chose the structures. RPBE (420 eV) and PBEsol (420 eV) relaxed those again wherever they give a value, with no wider search. All are on r²SCAN+rVV10's lattice. In the DFT code each final energy had a search for lower electronic states with collinear spins, which doesn't try every magnetic order. There is no spin–orbit, zero-point or thermal term, and no vibrations were calculated. The free atom is in each method's lowest state, which needn't be the real atom's.", "search": "The learned potentials PET-MAD-S v1.6.0 and PET-OMat-S v1.0.0 (with D3) and a third one relaxed 470 random, grown and altered starts, and any that split or came within 4.3 Å of its periodic image was dropped. r²SCAN+rVV10 at 450 eV on a 2×2 k-mesh shifted off Γ began to relax 21 of their low structures, and went on with 5, of which 2 had the full settings. A potential also chose some of the relaxations' steps, but every structure here ends on DFT's own forces (at most 0.06 eV/Å, or 0.08 in the other relaxed methods).", "definitions": "A cluster is heaped if an atom sits on top of others, or stands over 1.2 Å above one and clearly further from the slab, so an upright one counts. Any other is called flat, and can be tilted, puckered or even three-dimensional. Either may be a saddle. One under which a bond of the slab has parted counts apart, as reacted. Reactions, alloying and defects weren't searched for. But for their difference, the energies are of the lower of flat and heaped, and a positive binding is a gain.", "known_errors": "This method missed our own marks against measurements. In r²SCAN+rVV10, dimers' binding on metals had a median error of 47% (0.09 eV; always guessing the measured median gives 34%), too strong in 6 of 14, with the right sign in 10 of 11 changes over 0.1 eV. Lone atoms' binding, nearly all on metals, had a median error of 26% (0.53 eV; always guessing the measured median gives 15%), too strong in 21 of 26, with the right sign in 48 of 62 changes over 0.1 eV. Whether the flat cluster of six is the lower gave the observed wetting in 50 of 59 pairs, and wrongly said 'wets' in 9 and 'does not wet' in 0, while guessing that metals alone are wetted gets 50. No nitride, silica or passivated face was among these. A search of twice the effort from another seed, on 25 random pairs of this sort, ended over 0.1 eV lower for 8 of 129 structures and as much higher for 1 (by at most 1.2 eV, or 11% of that one's binding against free atoms). It found 6 forms that the first hadn't, and missed 3. With a denser mesh (and a metal one layer thicker) or a wider sheet, the binding per atom of 12 clusters of four against free atoms moved by at most 0.09 eV (2%). Heaped less flat moved by at most 0.11 eV (10% of its mean size), but for one case whose new search missed the lowest heap, by 2.0 eV.", "energies_eV": {"heaped less flat, for the whole cluster (positive if flat is lower)": {"r²SCAN+rVV10": 0.03, "RPBE": -0.23, "PBEsol": -0.26}, "binding per atom, against lone adatoms": {"r²SCAN+rVV10": -0.18, "RPBE": -0.07, "PBEsol": -0.14}, "binding of the last atom, against a lone adatom": {"r²SCAN+rVV10": -0.1, "RPBE": 0.07, "PBEsol": 0.18}, "binding per atom, against free atoms": {"r²SCAN+rVV10": 2.74, "RPBE": 2.2, "PBEsol": 3.09}, "binding against two clusters, of 3 and 2 atoms": {"r²SCAN+rVV10": 0.12, "RPBE": 0.2, "PBEsol": 0.33}}, "agreement_on_the_sign": {"heaped less flat, for the whole cluster (positive if flat is lower)": "too close to tell, as a value is within 0.05 eV of zero", "binding per atom, against lone adatoms": "all 3 methods agree"}, "structures_in_r²SCAN+rVV10": {"surface_cell_ang": [[11.35, 0.0], [0.0, 11.35]], "flat": {"shape": "planar", "raised_atoms": 0, "distances_between_neighbours_ang": [2.96, 3.05, 3.05, 3.68, 3.68], "each_atom's_nearest_in_the_slab_ang": ["Ta 3.02", "Ta 3.22", "C 2.30", "Ta 3.02", "C 2.30"], "heights_over_the_clean_slab's_highest_atom_but_H_ang": [2.91, 2.79, 2.17, 2.92, 2.17], "largest_move_of_a_slab_atom_but_H_ang": 0.15, "bader_charge_e": -0.43, "atoms'_Hirshfeld_moments_muB": [0.0, 0.0, 0.0, 0.0, 0.0], "moment_of_the_cell_muB": 0.0, "work_function_eV": 4.18, "binding_within_the_cluster_lifted_off_and_frozen_eV": 4.86, "binding_of_that_frozen_cluster_to_the_slab_eV": 8.83, "distance_to_its_periodic_image_ang": 5.2, "atoms_from_its_middle_ang": ["Bi -1.08 2.49 0.31", "Bi 0.32 -0.21 0.20", "Bi 3.52 1.50 -0.42", "Bi -2.71 0.03 0.32", "Bi -0.06 -3.82 -0.42"], "nearest_slab_atoms_ang": ["C -0.05 -3.74 -2.71", "C 3.44 1.49 -2.71", "Ta -1.38 2.82 -2.67", "Ta -3.13 0.19 -2.66", "Ta 5.67 1.95 -2.73", "Ta 0.38 -5.97 -2.73", "Ta -0.51 -1.51 -2.62", "Ta 3.89 -0.72 -2.72", "Ta -2.28 -4.18 -2.72", "Ta 1.20 1.06 -2.63", "Ta 3.00 3.72 -2.72", "Ta 2.17 -3.31 -2.72", "C -0.95 0.64 -2.70", "C 1.72 -1.14 -2.65"]}, "heaped": {"shape": "three-dimensional", "raised_atoms": 1, "distances_between_neighbours_ang": [3.15, 3.15, 3.15, 3.15, 3.44, 3.44, 3.44, 3.44], "each_atom's_nearest_in_the_slab_ang": ["C 2.66", "C 4.59", "C 2.66", "C 2.66", "C 2.66"], "heights_over_the_clean_slab's_highest_atom_but_H_ang": [2.47, 4.47, 2.47, 2.47, 2.47], "largest_move_of_a_slab_atom_but_H_ang": 0.16, "bader_charge_e": -0.18, "atoms'_Hirshfeld_moments_muB": [0.0, 0.0, 0.0, 0.0, 0.0], "moment_of_the_cell_muB": 0.0, "work_function_eV": 3.97, "binding_within_the_cluster_lifted_off_and_frozen_eV": 7.43, "binding_of_that_frozen_cluster_to_the_slab_eV": 6.23, "distance_to_its_periodic_image_ang": 7.8, "atoms_from_its_middle_ang": ["Bi 1.35 2.02 -0.40", "Bi 0.00 0.00 1.60", "Bi 2.02 -1.35 -0.40", "Bi -1.35 -2.02 -0.40", "Bi -2.02 1.35 -0.40"], "nearest_slab_atoms_ang": ["C -1.78 -2.66 -2.94", "C 2.66 -1.78 -2.94", "C -2.66 1.78 -2.94", "C 1.78 2.66 -2.94", "Ta -2.19 -0.44 -2.89", "Ta 0.44 -2.19 -2.89", "Ta -0.44 2.19 -2.89", "Ta 2.19 0.44 -2.89"]}}, "lone_adatom": {"binding_against_the_free_atom_eV": {"r²SCAN+rVV10": 2.92, "RPBE": 2.27, "PBEsol": 3.23}, "in_r²SCAN+rVV10": {"each_atom's_nearest_in_the_slab_ang": ["C 2.28"], "heights_over_the_clean_slab's_highest_atom_but_H_ang": [2.14], "largest_move_of_a_slab_atom_but_H_ang": 0.14, "bader_charge_e": -0.11, "atoms'_Hirshfeld_moments_muB": [0.0], "moment_of_the_cell_muB": 0.0, "work_function_eV": 3.71}}, "free_atom's_unpaired_electrons": {"r²SCAN+rVV10": 3.0, "RPBE": 3.0, "PBEsol": 3.0}, "clean_slab_in_r²SCAN+rVV10": {"work_function_eV": 3.57}, "other_runs": "Those of the lone adatom, the clean slab and the other references are in this pair's record of two atoms, and each smaller cluster's in its own.", "run_times": ["relaxations with a learned potential, and not DFT, 5 runs (109 atoms): 1 to 22 s each on one shared H100.", "search for a cluster's structures on the learned potential PET-MAD-S v1.6.0 (109 atoms): 470 s on 8 vCPUs (Intel Xeon).", "search for a cluster's structures on the learned potential PET-OMat-S v1.0.0 (109 atoms): 276 s on 8 vCPUs (Intel Xeon).", "r²SCAN+rVV10 points of a first look at a cluster, in the DFT code, 8 runs (109 atoms): 12 to 13 s each on one H100.", "r²SCAN+rVV10 points of a first look at a cluster (first steps chosen on PET-MAD-S v1.6.0, corrected to them), in the DFT code, 7 runs (109 atoms): 20 to 22 s each on one H100.", "r²SCAN+rVV10 points of a first look at a cluster (first steps chosen on PET-OMat-S v1.0.0, corrected to them), in the DFT code, 6 runs (109 atoms): 18 to 20 s each on one H100.", "r²SCAN+rVV10 points that relax a cluster (first steps chosen on PET-OMat-S v1.0.0, corrected to them), in the DFT code (109 atoms): 35 s on one H100.", "r²SCAN+rVV10 points that relax a cluster (first steps chosen on PET-MAD-S v1.6.0, corrected to them), in the DFT code, 3 runs (109 atoms): 21 to 38 s each on one H100.", "r²SCAN+rVV10 points that relax a cluster, with the search for lower states, in the DFT code (109 atoms): 51 s on one H100.", "r²SCAN+rVV10 points that relax a cluster, with the search for lower states (first steps chosen on PET-MAD-S v1.6.0, corrected to them), in the DFT code (109 atoms): 61 s on one H100.", "RPBE points that relax a cluster, with the search for lower states, in the DFT code (109 atoms): 34 s on one H100.", "PBEsol points that relax a cluster, with the search for lower states, in the DFT code (109 atoms): 32 s on one H100.", "r²SCAN+rVV10 single points of a cluster lifted off its slab, with the search for lower states, in the DFT code, 2 runs (5 atoms): 12 to 13 s each on one H100.", "RPBE points that relax a cluster, with the search for lower states (first steps chosen on PET-MAD-S v1.6.0, corrected to them), in the DFT code (109 atoms): 46 s on one H100.", "PBEsol points that relax a cluster, with the search for lower states (first steps chosen on PET-MAD-S v1.6.0, corrected to them), in the DFT code (109 atoms): 42 s on one H100."]}